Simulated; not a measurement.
{"material": "P4₂/nmc ZrO₂(101) on Pmn2₁ AgCu₂PS₄(010)", "family": "junctions of semiconductors and insulators", "design": {"substrate": "AgCu2PS4", "film": "ZrO2 P4_2/nmc", "fit": 1}, "method": "One abrupt interface between two stoichiometric slabs in vacuum, at 0 K, with the film strained to the substrate. Indices are on the axes of each space group's standard setting. Each crystal was relaxed beforehand in r²SCAN+rVV10 in VASP. The learned potential PET-MAD ranked its faces and endings, and with D3 chose the arrangement, and but for magnetic metals and some other magnets set the film's thinning and inner displacements and each slab's far face, which DFT holds as they are. r²SCAN+rVV10 in our DFT code (PAW, 480 eV, dipole correction) relaxed up to 6 Å on each side of the interface, and the same atoms of each slab alone, for up to three pairs of endings. The values are those of the pair with the highest work of separation less the cost of its two cuts, which is the potential's less what the bare slabs gain in DFT. Band edges are those of the unstrained bulk crystals in HSE06, plus any spin–orbit shift from r²SCAN in VASP, lined up by the atoms' potentials in each slab's middle, and followed to the interface along any field there.", "check_against_measurements": {"summary": "The valence offsets were compared with published measurements on 103 pairs, whatever face was measured, and the conduction offsets on 40, many of them derived from measured gaps. They were 0.91 and 0.93 eV off (root mean square). Half of the valence offsets were within 0.38 eV, but 19 missed by over 1 eV, and the worst by 3.9 eV. Sorted afterwards, those with a face that is said to be made neutral by a partly filled plane, or with a warning of a field, did no better than predicting no change, and those with a gap of over 6 eV were about 1.2 eV off. The work and the dipole are unchecked. About a fifth of the library was added after this comparison: most of its magnets, ordered alloys and semimetals, every crystal of over 24 atoms, and those with Pr, Nd or a noble gas.", "properties": {"valence offset": {"bar": "missed, with a mean error in a change of 0.92 eV, against a bar of 0.35 and 1.76 for predicting no change", "least_change_taken_as_resolved": "0.95 eV"}, "conduction offset": {"bar": "missed, with a mean error in a change of 0.70 eV, against a bar of 0.35 and 1.42 for predicting no change", "least_change_taken_as_resolved": "0.95 eV"}}}, "warnings": ["Nothing tests how far the two crystals would react in time, or whether this interface could be grown. Other faces, endings or oxygen contents can give very different values."], "substrate": {"formula": "AgCu2PS4", "space_group": "Pmn2_1", "lattice_lengths_A": [7.581, 6.244, 6.148], "face": "(010)", "cells_in_the_ending": 1, "outer_planes_before_relaxing": "Cu₂S₂, PS at 0.8 Å, AgS at 1.2 Å, AgS at 3.0 Å", "on_the_relaxed_bare_face": "each element's outermost atom lies at a depth of 0.0 Å for S, 0.8 Å for Cu, 0.9 Å for P and 1.2 Å for Ag", "hse06_gap_eV": 2.49, "r2scan_rvv10_gap_without_spin_orbit_coupling_eV": 1.58, "spin_orbit_coupling_included": true, "bare_ionisation_energy_eV": 5.96, "bare_electron_affinity_eV": 3.46}, "film": {"formula": "ZrO2", "space_group": "P4_2/nmc", "lattice_lengths_A": [3.596, 3.596, 5.201], "face": "(101)", "cells_in_the_ending": 1, "outer_planes_before_relaxing": "O₂, Zr₂ at 0.9 Å, O₂ at 1.6 Å, O₂ at 3.1 Å", "on_the_relaxed_bare_face": "each element's outermost atom lies at a depth of 0.0 Å for O and 0.9 Å for Zr", "note": "The lattice lengths are the unstrained crystal's, and the bare levels the strained film's.", "hse06_gap_eV": 5.69, "r2scan_rvv10_gap_without_spin_orbit_coupling_eV": 4.58, "spin_orbit_coupling_included": true, "bare_ionisation_energy_eV": 8.23, "bare_electron_affinity_eV": 2.53}, "fit": "4 cells of ZrO₂(101) on 2 of AgCu₂PS₄(010), with [1-1-1] along [100], in 93.2 Å² and 264 atoms; the film is strained by +4.3% and −1.7% in the plane and −0.9% along its normal", "values": {"valence_offset_eV": -2.53, "conduction_offset_eV": 0.67, "work_of_separation_J_per_m2": 0.62, "shortest_distance_across_A": 2.03, "interface_dipole_eV": -0.26, "alignment": "straddling (type I), with the lower conduction edge in AgCu₂PS₄ and the higher valence edge in AgCu₂PS₄"}, "standard_errors": {}, "definitions": {"valence_offset_eV": "The film's valence edge less the substrate's.", "conduction_offset_eV": "The film's conduction edge less the substrate's.", "work_of_separation_J_per_m2": "The energy to part the interface into two relaxed slabs, with the film still strained.", "shortest_distance_across_A": "The shortest distance between an atom of the substrate and one of the film.", "interface_dipole_eV": "How far joining raises the film's levels against the substrate's, from where a common vacuum level puts them."}, "search": ["the learned potential PET-MAD, with D3's dispersion, relaxed 32 placings, and has a work of separation of 0.67 J/m² for this one", "AgCu₂PS₄ ends, before relaxing and in one cell of its face, in Cu₂S₂, PS at 0.8 Å, AgS at 1.2 Å, AgS at 3.0 Å", "ZrO₂ ends, before relaxing and in one cell of its face, in O₂, Zr₂ at 0.9 Å, O₂ at 1.6 Å, O₂ at 3.1 Å"], "other_endings": [], "bonding": "shortest distance across 2.03 Å (O–Cu, the film's atom first); contacts within 1.17 times their covalent radii and 0.7 Å of both atoms' shortest: O–Cu 4.3 per nm² at 2.03–2.19 Å, Zr–S 5.4 per nm² at 2.84–3.12 Å", "structure": {"cell_A": [[0.0, 7.581, 0.0], [-12.296, 0.0, 0.0], [0.0, 0.0, 51.2]], "symbols": "S S Cu Cu S P Ag S S Ag P S Cu Cu S S S S Cu Cu S P Ag S S Ag P S Cu Cu S S S S Cu Cu S P Ag S S Ag P S Cu Cu S S S S Cu Cu S P Ag S S Ag P S Cu Cu S S S S Cu Cu S P Ag S S Ag P S Cu Cu S S S S Cu Cu S P Ag S S Ag P S Cu Cu S S O O Zr Zr O O O O Zr Zr O O O O Zr Zr O O O O Zr Zr O O O O Zr Zr O O O O Zr Zr O O O O Zr Zr O O O O Zr Zr O O O O Zr Zr O O O O Zr Zr O O O O Zr Zr O O O O Zr Zr O O O O Zr Zr O O O O Zr Zr O O O O Zr Zr O O O O Zr Zr O O O O Zr Zr O O O O Zr Zr O O O O Zr Zr O O O O Zr Zr O O O O Zr Zr O O O O Zr Zr O O O O Zr Zr O O O O Zr Zr O O O O Zr Zr O O O O Zr Zr O O O O Zr Zr O O O O Zr Zr O O", "substrate_atoms": 96, "positions_from_the_learned_potential_A": [[-0.81, 2.13, 6.65], [-0.81, 5.48, 6.66], [-2.88, 1.99, 7.45], [-2.89, 5.6, 7.45], [-4.13, 3.8, 7.16], [-0.05, 3.8, 7.56], [-6.21, 0.01, 7.89], [-3.68, 0.01, 8.07], [-0.53, 3.79, 9.62], [-3.07, 3.79, 9.63], [-3.1, 0.0, 10.07], [-1.04, 7.58, 10.26], [-6.14, 1.93, 10.79], [-6.14, 5.64, 10.8], [-3.87, 1.7, 10.97], [-3.87, 5.89, 10.97], [-0.79, 2.12, 12.96], [-0.79, 5.47, 12.96], [-3.04, 1.88, 13.1], [-3.04, 5.71, 13.1], [-4.11, 3.79, 13.7], [-0.02, 3.79, 13.9], [-6.14, 0.0, 14.15], [-3.64, 0.0, 14.25], [-0.56, 3.79, 15.9], [-3.06, 3.79, 16.0], [-3.1, 0.0, 16.25], [-1.04, 0.0, 16.46], [-6.12, 1.92, 17.05], [-6.12, 5.67, 17.05], [-3.86, 1.68, 17.2], [-3.86, 5.91, 17.2], [-0.78, 2.14, 19.23], [-0.77, 5.5, 19.23], [-3.03, 1.85, 19.33], [-3.01, 5.68, 19.33], [-4.1, 3.77, 19.81], [-0.01, 3.82, 20.17], [-6.15, 7.45, 20.66], [-3.64, 7.55, 20.39], [-0.54, 3.79, 22.21], [-3.0, 3.87, 22.07], [-3.1, 0.01, 22.39], [-1.05, 7.53, 22.63], [-6.11, 1.96, 23.33], [-6.11, 5.71, 23.11], [-3.87, 1.73, 23.15], [-3.85, 5.91, 23.28], [-6.96, 2.13, 6.65], [-6.96, 5.48, 6.66], [-9.03, 1.99, 7.45], [-9.03, 5.6, 7.45], [-10.28, 3.8, 7.16], [-6.2, 3.8, 7.56], [-0.06, 0.01, 7.89], [-9.83, 0.01, 8.07], [-6.68, 3.79, 9.62], [-9.22, 3.79, 9.63], [-9.24, 0.0, 10.07], [-7.18, 7.58, 10.26], [-12.28, 1.93, 10.79], [-12.29, 5.64, 10.8], [-10.02, 1.7, 10.97], [-10.02, 5.89, 10.97], [-6.93, 2.12, 12.96], [-6.93, 5.47, 12.96], [-9.19, 1.88, 13.1], [-9.19, 5.71, 13.1], [-10.26, 3.79, 13.7], [-6.17, 3.79, 13.9], [-12.28, 0.0, 14.15], [-9.79, 0.0, 14.25], [-6.71, 3.79, 15.9], [-9.21, 3.79, 16.0], [-9.25, 0.0, 16.25], [-7.19, 0.0, 16.46], [-12.27, 1.92, 17.05], [-12.27, 5.67, 17.05], [-10.01, 1.68, 17.2], [-10.01, 5.91, 17.2], [-6.88, 2.04, 19.24], [-6.92, 5.44, 19.21], [-9.14, 1.94, 19.31], [-9.18, 5.73, 19.35], [-10.27, 3.82, 19.82], [-6.14, 3.75, 20.12], [-12.13, 0.05, 20.37], [-9.62, 0.07, 20.46], [-6.66, 3.78, 22.13], [-9.11, 3.81, 22.04], [-9.28, 0.04, 22.52], [-7.24, 0.03, 23.04], [-0.03, 1.88, 23.2], [-0.1, 5.61, 23.42], [-10.04, 1.8, 23.27], [-10.13, 5.87, 23.1], [-2.3, 2.77, 44.55], [-2.26, 6.01, 44.22], [-0.94, 0.4, 43.5], [-4.32, 6.16, 43.66], [-2.97, 0.69, 42.98], [-3.41, 4.09, 42.67], [-4.15, 6.37, 41.61], [-1.17, 0.18, 41.26], [-3.06, 4.14, 40.64], [-3.18, 0.38, 40.72], [-1.97, 2.48, 40.1], [-2.25, 5.86, 39.79], [-2.99, 0.54, 38.66], [-3.22, 3.89, 38.34], [-2.03, 5.97, 37.74], [-2.14, 2.22, 37.79], [-4.03, 6.18, 37.19], [-1.18, 0.07, 36.87], [-2.0, 2.38, 35.73], [-2.23, 5.73, 35.41], [-1.03, 0.23, 34.81], [-4.22, 5.95, 34.86], [-3.03, 0.44, 34.26], [-0.19, 1.91, 33.94], [-4.08, 6.11, 32.8], [-1.23, 7.57, 32.48], [-3.11, 3.96, 31.88], [-3.23, 0.21, 31.93], [-2.04, 2.28, 31.33], [-2.27, 5.64, 31.01], [-3.07, 0.31, 29.88], [-0.2, 1.83, 29.57], [-2.06, 5.76, 28.95], [-2.22, 1.97, 29.05], [-4.05, 5.95, 28.4], [-1.21, 7.45, 28.16], [-1.91, 2.13, 27.03], [-2.18, 5.54, 26.69], [-1.03, 7.58, 26.11], [-4.21, 5.69, 26.08], [-3.01, 0.18, 25.64], [-0.12, 1.65, 25.19], [-5.37, 4.66, 44.55], [-5.34, 0.32, 44.22], [-4.02, 2.3, 43.5], [-7.39, 0.48, 43.66], [-6.04, 2.58, 42.98], [-6.48, 5.98, 42.67], [-7.22, 0.69, 41.61], [-4.24, 2.07, 41.26], [-6.13, 6.04, 40.64], [-6.25, 2.27, 40.72], [-5.05, 4.37, 40.1], [-5.32, 0.17, 39.79], [-6.07, 2.43, 38.66], [-6.3, 5.79, 38.34], [-5.1, 0.28, 37.74], [-5.21, 4.11, 37.79], [-7.1, 0.5, 37.19], [-4.26, 1.96, 36.87], [-5.07, 4.27, 35.73], [-5.3, 0.04, 35.41], [-4.11, 2.12, 34.81], [-7.29, 0.26, 34.86], [-6.1, 2.34, 34.26], [-3.26, 3.8, 33.94], [-7.15, 0.42, 32.8], [-4.31, 1.88, 32.48], [-6.19, 5.86, 31.88], [-6.3, 2.1, 31.93], [-5.11, 4.18, 31.33], [-5.34, 7.54, 31.01], [-6.1, 2.23, 29.87], [-3.25, 3.68, 29.54], [-5.14, 0.04, 28.93], [-5.25, 3.95, 29.04], [-7.16, 0.35, 28.34], [-4.24, 1.65, 28.03], [-4.94, 3.96, 27.01], [-5.41, 7.21, 26.63], [-3.96, 1.99, 26.0], [-7.35, 0.2, 26.19], [-6.08, 2.03, 25.45], [-2.98, 3.6, 25.22], [-8.44, 6.56, 44.55], [-8.41, 2.22, 44.22], [-7.09, 4.19, 43.5], [-10.47, 2.37, 43.66], [-9.12, 4.48, 42.98], [-9.56, 0.3, 42.67], [-10.29, 2.58, 41.61], [-7.32, 3.97, 41.26], [-9.2, 0.35, 40.64], [-9.33, 4.17, 40.72], [-8.12, 6.27, 40.1], [-8.4, 2.07, 39.79], [-9.14, 4.33, 38.66], [-9.37, 0.1, 38.34], [-8.18, 2.18, 37.74], [-8.29, 6.01, 37.79], [-10.17, 2.39, 37.19], [-7.33, 3.86, 36.87], [-8.15, 6.17, 35.73], [-8.38, 1.94, 35.41], [-7.18, 4.02, 34.81], [-10.37, 2.16, 34.86], [-9.18, 4.23, 34.26], [-6.34, 5.7, 33.94], [-10.23, 2.32, 32.8], [-7.38, 3.78, 32.48], [-9.26, 0.17, 31.88], [-9.37, 4.0, 31.93], [-8.18, 6.07, 31.33], [-8.42, 1.85, 31.01], [-9.18, 4.12, 29.86], [-6.33, 5.65, 29.55], [-8.2, 2.04, 28.97], [-8.33, 5.82, 28.99], [-10.21, 2.16, 28.41], [-7.28, 3.69, 28.15], [-7.95, 5.87, 26.92], [-8.35, 1.91, 26.69], [-7.14, 3.82, 26.09], [-10.41, 1.82, 26.13], [-9.05, 4.06, 25.35], [-6.0, 5.08, 25.02], [-11.52, 0.87, 44.55], [-11.49, 4.11, 44.22], [-10.16, 6.09, 43.5], [-1.25, 4.27, 43.66], [-12.19, 6.37, 42.98], [-0.34, 2.19, 42.67], [-1.07, 4.48, 41.61], [-10.39, 5.86, 41.26], [-12.28, 2.25, 40.64], [-0.1, 6.06, 40.72], [-11.2, 0.58, 40.1], [-11.47, 3.96, 39.79], [-12.21, 6.22, 38.66], [-0.15, 2.0, 38.34], [-11.25, 4.07, 37.74], [-11.36, 0.32, 37.79], [-0.95, 4.29, 37.19], [-10.4, 5.75, 36.87], [-11.22, 0.48, 35.73], [-11.45, 3.84, 35.41], [-10.26, 5.91, 34.81], [-1.15, 4.06, 34.86], [-12.25, 6.13, 34.26], [-9.41, 0.01, 33.94], [-1.0, 4.22, 32.8], [-10.46, 5.67, 32.48], [-0.04, 2.07, 31.88], [-0.15, 5.89, 31.93], [-11.26, 0.39, 31.33], [-11.49, 3.75, 31.01], [-12.23, 6.0, 29.86], [-9.42, 7.47, 29.55], [-11.24, 3.88, 28.94], [-11.42, 0.15, 29.07], [-0.94, 4.11, 28.36], [-10.32, 5.51, 28.02], [-11.3, 0.26, 27.02], [-11.38, 3.58, 26.62], [-10.11, 5.65, 25.97], [-1.13, 3.85, 26.21], [-12.23, 5.83, 25.42], [-9.29, 7.47, 25.48]], "relaxed_positions_A": [[-0.81, 2.13, 6.65], [-0.81, 5.48, 6.66], [-2.88, 1.99, 7.45], [-2.89, 5.6, 7.45], [-4.13, 3.8, 7.16], [-0.05, 3.8, 7.56], [-6.21, 0.01, 7.89], [-3.68, 0.01, 8.07], [-0.53, 3.79, 9.62], [-3.07, 3.79, 9.63], [-3.1, 0.0, 10.07], [-1.04, 7.58, 10.26], [-6.14, 1.93, 10.79], [-6.14, 5.64, 10.8], [-3.87, 1.7, 10.97], [-3.87, 5.89, 10.97], [-0.79, 2.12, 12.96], [-0.79, 5.47, 12.96], [-3.04, 1.88, 13.1], [-3.04, 5.71, 13.1], [-4.11, 3.79, 13.7], [-0.02, 3.79, 13.9], [-6.14, 0.0, 14.15], [-3.64, 0.0, 14.25], [-0.56, 3.79, 15.9], [-3.06, 3.79, 16.0], [-3.1, 0.0, 16.25], [-1.04, 0.0, 16.46], [-6.12, 1.92, 17.05], [-6.12, 5.67, 17.05], [-3.86, 1.68, 17.2], [-3.86, 5.91, 17.2], [-0.77, 2.12, 19.22], [-0.76, 5.5, 19.23], [-3.01, 1.85, 19.33], [-3.01, 5.69, 19.33], [-4.1, 3.77, 19.83], [-0.01, 3.81, 20.17], [-6.19, 7.5, 20.66], [-3.66, 7.56, 20.4], [-0.56, 3.78, 22.21], [-3.02, 3.85, 22.1], [-3.11, 0.01, 22.4], [-1.06, 7.53, 22.65], [-6.11, 1.93, 23.27], [-6.11, 5.7, 23.09], [-3.87, 1.73, 23.17], [-3.86, 5.9, 23.28], [-6.96, 2.13, 6.65], [-6.96, 5.48, 6.66], [-9.03, 1.99, 7.45], [-9.03, 5.6, 7.45], [-10.28, 3.8, 7.16], [-6.2, 3.8, 7.56], [-0.06, 0.01, 7.89], [-9.83, 0.01, 8.07], [-6.68, 3.79, 9.62], [-9.22, 3.79, 9.63], [-9.24, 0.0, 10.07], [-7.18, 7.58, 10.26], [-12.28, 1.93, 10.79], [-12.29, 5.64, 10.8], [-10.02, 1.7, 10.97], [-10.02, 5.89, 10.97], [-6.93, 2.12, 12.96], [-6.93, 5.47, 12.96], [-9.19, 1.88, 13.1], [-9.19, 5.71, 13.1], [-10.26, 3.79, 13.7], [-6.17, 3.79, 13.9], [-12.28, 0.0, 14.15], [-9.79, 0.0, 14.25], [-6.71, 3.79, 15.9], [-9.21, 3.79, 16.0], [-9.25, 0.0, 16.25], [-7.19, 0.0, 16.46], [-12.27, 1.92, 17.05], [-12.27, 5.67, 17.05], [-10.01, 1.68, 17.2], [-10.01, 5.91, 17.2], [-6.88, 2.04, 19.23], [-6.92, 5.46, 19.22], [-9.15, 1.94, 19.32], [-9.17, 5.73, 19.34], [-10.26, 3.82, 19.85], [-6.14, 3.75, 20.11], [-12.15, 0.04, 20.36], [-9.62, 0.06, 20.48], [-6.67, 3.78, 22.13], [-9.12, 3.81, 22.1], [-9.28, 0.03, 22.53], [-7.24, 0.01, 23.09], [-0.02, 1.88, 23.19], [-0.09, 5.61, 23.4], [-10.04, 1.79, 23.29], [-10.13, 5.86, 23.15], [-2.31, 2.76, 44.56], [-2.28, 6.01, 44.23], [-0.96, 0.4, 43.51], [-4.34, 6.16, 43.68], [-2.99, 0.68, 42.99], [-3.43, 4.08, 42.68], [-4.16, 6.37, 41.62], [-1.18, 0.17, 41.27], [-3.07, 4.14, 40.65], [-3.19, 0.37, 40.73], [-1.99, 2.47, 40.11], [-2.26, 5.85, 39.81], [-3.01, 0.53, 38.67], [-3.24, 3.89, 38.35], [-2.04, 5.96, 37.75], [-2.15, 2.21, 37.8], [-4.04, 6.18, 37.2], [-1.2, 0.06, 36.88], [-2.01, 2.37, 35.74], [-2.24, 5.73, 35.42], [-1.05, 0.22, 34.82], [-4.23, 5.95, 34.87], [-3.05, 0.44, 34.27], [-0.2, 1.9, 33.95], [-4.09, 6.11, 32.81], [-1.25, 7.56, 32.49], [-3.13, 3.96, 31.89], [-3.24, 0.2, 31.94], [-2.05, 2.28, 31.34], [-2.28, 5.64, 31.02], [-3.09, 0.31, 29.9], [-0.21, 1.82, 29.59], [-2.07, 5.76, 28.96], [-2.22, 1.97, 29.05], [-4.06, 5.95, 28.42], [-1.23, 7.47, 28.18], [-1.92, 2.13, 27.02], [-2.19, 5.56, 26.72], [-1.05, 7.6, 26.12], [-4.22, 5.71, 26.1], [-3.04, 0.18, 25.67], [-0.12, 1.65, 25.2], [-5.39, 4.66, 44.56], [-5.35, 0.32, 44.23], [-4.03, 2.29, 43.51], [-7.41, 0.47, 43.68], [-6.06, 2.58, 42.99], [-6.5, 5.98, 42.68], [-7.23, 0.68, 41.62], [-4.26, 2.07, 41.27], [-6.14, 6.03, 40.65], [-6.27, 2.27, 40.73], [-5.06, 4.37, 40.11], [-5.34, 0.17, 39.81], [-6.08, 2.43, 38.67], [-6.31, 5.78, 38.35], [-5.12, 0.28, 37.75], [-5.23, 4.11, 37.8], [-7.11, 0.49, 37.2], [-4.27, 1.96, 36.88], [-5.09, 4.27, 35.74], [-5.32, 0.04, 35.42], [-4.12, 2.12, 34.82], [-7.31, 0.26, 34.87], [-6.12, 2.33, 34.27], [-3.28, 3.8, 33.95], [-7.17, 0.42, 32.81], [-4.32, 1.88, 32.49], [-6.2, 5.85, 31.89], [-6.31, 2.1, 31.94], [-5.13, 4.17, 31.34], [-5.36, 7.53, 31.02], [-6.11, 2.23, 29.88], [-3.26, 3.68, 29.56], [-5.16, 0.05, 28.93], [-5.26, 3.94, 29.04], [-7.19, 0.34, 28.37], [-4.25, 1.66, 28.05], [-4.95, 3.97, 27.02], [-5.43, 7.22, 26.67], [-3.97, 2.01, 26.01], [-7.36, 0.21, 26.19], [-6.09, 2.04, 25.46], [-2.99, 3.61, 25.24], [-8.46, 6.56, 44.56], [-8.43, 2.21, 44.23], [-7.1, 4.19, 43.51], [-10.48, 2.37, 43.68], [-9.13, 4.47, 42.99], [-9.57, 0.29, 42.68], [-10.31, 2.58, 41.62], [-7.33, 3.96, 41.27], [-9.22, 0.35, 40.65], [-9.34, 4.16, 40.73], [-8.14, 6.26, 40.11], [-8.41, 2.06, 39.81], [-9.15, 4.32, 38.67], [-9.38, 0.1, 38.35], [-8.19, 2.17, 37.75], [-8.3, 6.0, 37.8], [-10.19, 2.39, 37.2], [-7.34, 3.85, 36.88], [-8.16, 6.16, 35.74], [-8.39, 1.93, 35.42], [-7.2, 4.01, 34.82], [-10.38, 2.16, 34.87], [-9.19, 4.23, 34.27], [-6.35, 5.69, 33.95], [-10.24, 2.32, 32.81], [-7.4, 3.77, 32.49], [-9.28, 0.17, 31.89], [-9.39, 3.99, 31.94], [-8.2, 6.07, 31.34], [-8.43, 1.84, 31.02], [-9.19, 4.12, 29.87], [-6.34, 5.64, 29.57], [-8.22, 2.05, 28.98], [-8.33, 5.82, 28.99], [-10.23, 2.15, 28.43], [-7.29, 3.7, 28.16], [-7.97, 5.87, 26.93], [-8.36, 1.91, 26.71], [-7.14, 3.82, 26.09], [-10.42, 1.83, 26.14], [-9.07, 4.04, 25.39], [-6.0, 5.1, 25.04], [-11.53, 0.87, 44.56], [-11.5, 4.11, 44.23], [-10.18, 6.08, 43.51], [-1.26, 4.26, 43.68], [-12.21, 6.37, 42.99], [-0.35, 2.19, 42.68], [-1.09, 4.47, 41.62], [-10.4, 5.86, 41.27], [-12.29, 2.24, 40.65], [-0.12, 6.06, 40.73], [-11.21, 0.58, 40.11], [-11.48, 3.96, 39.81], [-12.23, 6.22, 38.67], [-0.16, 1.99, 38.35], [-11.27, 4.07, 37.75], [-11.38, 0.32, 37.8], [-0.97, 4.28, 37.2], [-10.42, 5.75, 36.88], [-11.23, 0.48, 35.74], [-11.46, 3.83, 35.42], [-10.27, 5.91, 34.82], [-1.16, 4.05, 34.87], [-12.27, 6.12, 34.27], [-9.42, 0.01, 33.95], [-1.02, 4.21, 32.81], [-10.47, 5.67, 32.49], [-0.06, 2.06, 31.89], [-0.17, 5.89, 31.94], [-11.27, 0.38, 31.34], [-11.5, 3.74, 31.02], [-12.25, 6.0, 29.88], [-9.44, 7.46, 29.58], [-11.26, 3.88, 28.94], [-11.43, 0.15, 29.08], [-0.95, 4.11, 28.37], [-10.34, 5.52, 28.04], [-11.33, 0.26, 27.03], [-11.38, 3.59, 26.64], [-10.12, 5.65, 25.99], [-1.14, 3.87, 26.22], [-12.26, 5.82, 25.44], [-9.32, 7.48, 25.52]], "largest_force_eV_per_A": 0.011}, "run_times": ["structure search with the learned potential PET-MAD and D3 (264 atoms): 525 s on 16 vCPUs (Intel Xeon).", "r²SCAN+rVV10 potentials and edges of a bulk crystal in our DFT code, 2 runs (6 to 16 atoms): 4 to 9 s each on 16 vCPUs (AMD EPYC).", "HSE06 band edges of a bulk crystal in our DFT code, 2 runs (6 to 16 atoms): 6 to 15 s each on 16 vCPUs (AMD EPYC).", "r²SCAN+rVV10 relaxation of a slab in our DFT code, 3 runs (96 to 264 atoms): 106 to 2,319 s each on 16 vCPUs (AMD EPYC, Intel Xeon).", "r²SCAN+rVV10 single point of a slab in our DFT code, 3 runs (96 to 264 atoms): 102 to 1,031 s each on 16 vCPUs (AMD EPYC)."]}